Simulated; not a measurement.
{"series": "Adsorption of the compounds MCl4 on amorphous Al₂O₃ with 7.2 F per nm²", "what_changes": "the central atom M", "about": "These values are gathered from the members' own records, and the series may have further members that aren't given here. A pair of members is compared in the methods that have both. The methods disagree on it if two put it in opposite orders, each by more than any stated margin, and it's otherwise too close to tell if one is within that margin. Signs are counted likewise. A percentage is null where the mean size is within the margin. Agreement between methods doesn't show that they're right.", "quantities": [{"quantity": "adsorption energy, in eV", "methods_and_checks": ["Plane-wave PAW DFT, with one adsorbate in a periodic slab's cell. A learned potential proposed the poses, r²SCAN+rVV10 relaxed the best, and the other functionals took its lowest structure, which they relaxed again on metals and left as it was elsewhere, so another form may be lower in them. Each value is for the lowest structure found in which the adsorbate stays whole, counted from the clean slab and the free adsorbate, and is negative for binding. A member that reacted in every start, or in effect in its lowest structure, is missing. Reactions weren't searched for and no barrier was calculated, so a member with no remark on a lower product may be only metastable too. Members can also differ in their cell, as each one's coverage shows, and unlike surfaces in their slab's thickness and in how fully they're ended."], "members": [{"member": "SiCl4", "note": "0.9 per nm²; Cl partly bonded to the surface's Al at 2.72 Å; counted from a metastable form of the clean slab; its class is unchecked against measurements", "r²SCAN+rVV10": -0.61, "rev-vdW-DF2": -0.52, "RPBE-D3": -0.53, "HSE06-D3": -0.74, "ωB97M-V": -0.66}, {"member": "TiCl4", "note": "0.9 per nm²; Ti bonded to the surface's O at 1.73 Å, with 1 Ti–Cl bond much stretched, with 3 Al–O and 1 Al–F bonds of the slab opened, reaching below the outermost atoms; counted from a metastable form of the clean slab; its class is unchecked against measurements; its own record has a doubt", "r²SCAN+rVV10": -1.62, "rev-vdW-DF2": -1.28, "RPBE-D3": -1.19, "HSE06-D3": -1.87, "ωB97M-V": -1.68}, {"member": "ZrCl4", "note": "0.9 per nm²; Zr bonded to the surface's O at 1.88 Å, with 3 Al–O and 1 Al–F bonds of the slab opened, reaching below the outermost atoms, in effect an addition, in which the metal has largely pulled an O out of the surface; counted from a metastable form of the clean slab; its class is unchecked against measurements", "r²SCAN+rVV10": -1.81, "rev-vdW-DF2": -1.47, "RPBE-D3": -1.35, "HSE06-D3": -2.04, "ωB97M-V": -1.87}, {"member": "HfCl4", "note": "0.9 per nm²; Hf bonded to the surface's O at 1.87 Å, with 3 Al–O and 1 Al–F bonds of the slab opened, reaching below the outermost atoms, in effect an addition, in which the metal has largely pulled an O out of the surface; counted from a metastable form of the clean slab; the search also met a lower product of a reaction, at -1.91 eV in r²SCAN+rVV10; its class is unchecked against measurements", "r²SCAN+rVV10": -1.78, "rev-vdW-DF2": -1.44, "RPBE-D3": -1.28, "HSE06-D3": -1.99, "ωB97M-V": -1.82}], "agreement": {"margin": 0.05, "all methods": {"on_each_member's_sign": {"agree": 4, "disagree": 0}, "on_each_pair's_order": {"agree": 5, "disagree": 0, "too_close_to_tell": 1}}, "rev-vdW-DF2 against r²SCAN+rVV10": {"on_each_member's_sign": {"agree": 4, "disagree": 0}, "on_each_pair's_order": {"agree": 5, "disagree": 0, "too_close_to_tell": 1}, "mean_difference": 0.278, "mean_absolute_difference_as_percent_of_the_mean_size": 19.1, "mean_absolute_difference_in_changes_between_members_as_percent_of_their_mean_size": 19.9}, "RPBE-D3 against r²SCAN+rVV10": {"on_each_member's_sign": {"agree": 4, "disagree": 0}, "on_each_pair's_order": {"agree": 5, "disagree": 0, "too_close_to_tell": 1}, "mean_difference": 0.368, "mean_absolute_difference_as_percent_of_the_mean_size": 25.3, "mean_absolute_difference_in_changes_between_members_as_percent_of_their_mean_size": 34.3}, "HSE06-D3 against r²SCAN+rVV10": {"on_each_member's_sign": {"agree": 4, "disagree": 0}, "on_each_pair's_order": {"agree": 5, "disagree": 0, "too_close_to_tell": 1}, "mean_difference": -0.205, "mean_absolute_difference_as_percent_of_the_mean_size": 14.1, "mean_absolute_difference_in_changes_between_members_as_percent_of_their_mean_size": 10.1}, "ωB97M-V against r²SCAN+rVV10": {"on_each_member's_sign": {"agree": 4, "disagree": 0}, "on_each_pair's_order": {"agree": 5, "disagree": 0, "too_close_to_tell": 1}, "mean_difference": -0.0525, "mean_absolute_difference_as_percent_of_the_mean_size": 3.6, "mean_absolute_difference_in_changes_between_members_as_percent_of_their_mean_size": 1.9}}}]}